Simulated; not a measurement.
{"material": "Pm-3m NdZn(110) on I-42d CuAlTe₂(110)", "family": "metals on semiconductors and insulators", "design": {"substrate": "CuAlTe2", "film": "NdZn", "fit": 1}, "method": "One abrupt interface between two stoichiometric slabs in vacuum, at 0 K, with the film strained to the substrate. Indices are on the axes of each space group's standard setting. Each crystal was relaxed beforehand in r²SCAN+rVV10 in VASP. The learned potential PET-MAD ranked its faces and endings, and with D3 chose the arrangement, and but for magnetic metals and some other magnets set the film's thinning and inner displacements and each slab's far face, which DFT holds as they are. r²SCAN+rVV10 in our DFT code (PAW, 480 eV, dipole correction) relaxed up to 6 Å on each side of the interface, and the same atoms of each slab alone, for up to three pairs of endings. The values are those of the pair with the highest work of separation less the cost of its two cuts, which is the potential's less what the bare slabs gain in DFT. Band edges are those of the unstrained bulk crystals in HSE06, plus any spin–orbit shift from r²SCAN in VASP, lined up by the atoms' potentials in each slab's middle, and followed to the interface along any field there.", "check_against_measurements": {"summary": "The barriers were compared with published measurements on 249 pairs, whatever face was measured and with a pair's two barriers related by its measured gap, and were 0.45 eV off for electrons and 0.53 for holes (root mean square), with the largest misses on wide gaps. Their differences between two substrates under one metal beat predicting none, though for electrons only narrowly without the gaps of over 5 eV, but those between two metals on one substrate didn't: they were 0.44 eV off against 0.38, though 70% of those measured at 0.2 eV or more had the right sign. The works were compared with those of 62 pairs, mostly from liquid drops on ceramics or glass and then raised by 28% (the median by which the solid metals' calculated surface energies exceed their liquids' measured surface tensions), and were 0.76 J/m² too high on average, most of all on nitrides, SiC and diamond, and their differences were worse than predicting none (1.04 against 0.54 J/m²). The dipole is unchecked. Where two metals' barriers were calculated to differ by 0.65 eV or more, the measured difference was typically a third of that, so a ranking of metals is the calculation's, and may not hold in real contacts. The 25 electron barriers that were calculated at 0.6 eV or less, with 1.5 eV or more for holes, were 0.5 eV too low on average. About a fifth of the library was added after this comparison: most of its magnets, ordered alloys and semimetals, every crystal of over 24 atoms, and those with Pr, Nd or a noble gas. Eleven electron barriers with those metals, seven of them Cr's, were then 0.77 eV off, or 0.43 without Cr on BN, which was 2.2 eV too low. Three more were stopped unfinished.", "properties": {"electron barrier": {"bar": "missed, with an error in a change of substrate of 0.63 eV, against a bar of 0.40 and 1.31 for predicting no change", "least_change_taken_as_resolved": "0.65 eV"}, "hole barrier": {"bar": "missed, with an error in a change of substrate of 0.80 eV, against a bar of 0.40 and 1.71 for predicting no change", "least_change_taken_as_resolved": "0.8 eV"}}, "failed": {"a barrier's change between two metals on one substrate": "an error of 0.44 eV, against a bar of 0.40 and 0.38 for predicting no change", "work of separation": "an error in a change of 1.04 J/m², against a bar of 0.45 and 0.54 for predicting no change"}}, "known_limit": "Against measurements of liquid metals on crystals with a gap, this method's works of separation did worse than predicting no change. They are those of ideal, clean faces, and can be many times the measured ones, above all on diamond, SiC and nitrides. Our DFT code often warns that a k-mesh, which is shifted off Γ, lacks the crystal's symmetry. For 107 bulk crystals with that warning, the HSE06 gaps were within 0.1 eV of VASP's. Its effect on the slabs is untested.", "warnings": ["The 4f electrons of Nd are held in the core, as for a trivalent atom, by pslibrary's PAW files with an added f projector that was set by agreement with VASP.", "Nothing tests how far the two crystals would react in time, or whether this interface could be grown. Other faces, endings or oxygen contents can give very different values."], "caution": "Some of these results are doubtful; see the notes after them.", "substrate": {"formula": "CuAlTe2", "space_group": "I-42d", "lattice_lengths_A": [6.017, 6.017, 11.96], "face": "(110)", "cells_in_the_ending": 1, "outer_planes_before_relaxing": "CuAlTe₂, CuAlTe₂ at 2.2 Å", "on_the_relaxed_bare_face": "each element's outermost atom lies at a depth of 0.0 Å for Te, 1.0 Å for Cu and 1.1 Å for Al", "hse06_gap_eV": 2.11, "r2scan_rvv10_gap_without_spin_orbit_coupling_eV": 1.69, "spin_orbit_coupling_included": true, "bare_ionisation_energy_eV": 5.32, "bare_electron_affinity_eV": 3.21}, "film": {"formula": "NdZn", "space_group": "Pm-3m", "lattice_lengths_A": [3.652, 3.652, 3.652], "face": "(110)", "cells_in_the_ending": 1, "outer_planes_before_relaxing": "NdZn, NdZn at 2.6 Å", "on_the_relaxed_bare_face": "each element's outermost atom lies at a depth of 0.0 Å for Nd and 0.1 Å for Zn", "note": "The lattice lengths are the unstrained crystal's, and the bare levels the strained film's.", "bare_work_function_eV": 3.39}, "fit": "8 cells of NdZn(110) on 3 of CuAlTe₂(110), with [001] along [1-11], in 152.7 Å² and 188 atoms; the film is strained by +0.9% and +0.3% in the plane and −0.5% along its normal", "values": {"electron_barrier_eV": 0.98, "hole_barrier_eV": 1.13, "work_of_separation_J_per_m2": 1.34, "shortest_distance_across_A": 2.41, "interface_dipole_eV": -0.8}, "standard_errors": {}, "definitions": {"electron_barrier_eV": "The substrate's conduction edge less the Fermi level.", "hole_barrier_eV": "The Fermi level less the substrate's valence edge.", "work_of_separation_J_per_m2": "The energy to part the interface into two relaxed slabs, with the film still strained.", "shortest_distance_across_A": "The shortest distance between an atom of the substrate and one of the film.", "interface_dipole_eV": "How far joining raises the film's levels against the substrate's, from where a common vacuum level puts them."}, "search": ["the learned potential PET-MAD, with D3's dispersion, relaxed 32 placings, and has a work of separation of 1.45 J/m² for this one", "CuAlTe₂ ends, before relaxing and in one cell of its face, in CuAlTe₂, CuAlTe₂ at 2.2 Å", "NdZn ends, before relaxing and in one cell of its face, in NdZn, NdZn at 2.6 Å", "the potential has no spin, and was given La in place of Nd"], "other_endings": [], "bonding": "shortest distance across 2.41 Å (Zn–Cu, the film's atom first); contacts within 1.17 times their covalent radii and 0.7 Å of both atoms' shortest: Zn–Cu 2.6 per nm² at 2.41–2.70 Å, Zn–Al 2.0 per nm² at 2.50–2.67 Å, Zn–Te 0.7 per nm² at 2.88 Å, Nd–Cu 4.6 per nm² at 2.89–3.65 Å, Nd–Al 2.6 per nm² at 2.98–3.22 Å, Nd–Te 10.5 per nm² at 3.06–3.68 Å", "structure": {"cell_A": [[7.339, 0.0, 0.0], [0.121, 20.801, 0.0], [0.0, 0.0, 44.8]], "symbols": "Te Cu Al Te Te Cu Al Te Te Cu Al Te Te Cu Al Te Te Cu Al Te Te Cu Al Te Te Cu Al Te Te Cu Al Te Te Cu Al Te Te Cu Al Te Te Cu Al Te Te Cu Al Te Te Cu Al Te Te Cu Al Te Te Cu Al Te Te Cu Al Te Te Cu Al Te Te Cu Al Te Te Cu Al Te Te Cu Al Te Te Cu Al Te Te Cu Al Te Te Cu Al Te Te Cu Al Te Te Cu Al Te Te Cu Al Te Te Cu Al Te Nd Zn Nd Zn Nd Zn Nd Zn Nd Zn Nd Zn Nd Zn Nd Zn Nd Zn Nd Zn Nd Zn Nd Zn Nd Zn Nd Zn Nd Zn Nd Zn Nd Zn Nd Zn Nd Zn Nd Zn Nd Zn Nd Zn Nd Zn Nd Zn Nd Zn Nd Zn Nd Zn Nd Zn Nd Zn Nd Zn Nd Zn Nd Zn Nd Zn Nd Zn Nd Zn Nd Zn Nd Zn Nd Zn Nd Zn Nd Zn", "substrate_atoms": 108, "positions_from_the_learned_potential_A": [[2.34, 6.09, 7.48], [4.53, 7.24, 8.18], [1.87, 3.65, 8.27], [7.25, 2.57, 7.13], [6.15, 6.0, 9.65], [6.5, 3.4, 9.43], [1.24, 7.01, 9.64], [3.84, 2.68, 9.67], [0.06, 2.6, 11.73], [2.49, 3.47, 11.71], [4.92, 6.9, 11.77], [2.44, 6.05, 11.8], [3.66, 2.57, 13.85], [1.26, 6.93, 13.89], [6.14, 3.47, 13.89], [6.17, 6.1, 13.93], [2.5, 6.1, 15.98], [4.93, 6.93, 16.02], [2.47, 3.47, 16.02], [7.33, 2.57, 16.05], [6.13, 6.04, 18.1], [6.14, 3.47, 18.14], [1.26, 6.93, 18.14], [3.71, 2.63, 18.18], [0.09, 2.59, 20.16], [2.5, 3.46, 20.3], [4.92, 6.94, 20.26], [2.45, 6.04, 20.33], [3.66, 2.47, 22.44], [1.21, 7.08, 22.33], [6.06, 3.5, 22.17], [6.14, 6.11, 22.5], [2.52, 6.18, 24.35], [0.33, 0.04, 25.1], [2.46, 3.56, 24.61], [7.25, 2.55, 24.26], [7.28, 13.02, 7.48], [2.12, 14.18, 8.18], [6.81, 10.58, 8.27], [4.84, 9.5, 7.13], [3.75, 12.93, 9.65], [4.09, 10.33, 9.43], [6.18, 13.94, 9.64], [1.43, 9.62, 9.67], [4.99, 9.53, 11.73], [0.09, 10.41, 11.71], [2.52, 13.83, 11.77], [7.38, 12.98, 11.8], [1.26, 9.5, 13.85], [6.2, 13.87, 13.89], [3.73, 10.4, 13.89], [3.77, 13.03, 13.93], [0.1, 13.03, 15.98], [2.53, 13.87, 16.02], [0.06, 10.4, 16.02], [4.93, 9.5, 16.05], [3.72, 12.97, 18.1], [3.73, 10.4, 18.14], [6.2, 13.87, 18.14], [1.3, 9.56, 18.18], [4.97, 9.54, 20.18], [7.39, 10.35, 20.27], [2.49, 13.88, 20.23], [7.39, 12.91, 20.25], [1.1, 9.66, 22.54], [6.05, 13.85, 22.18], [3.63, 10.31, 22.28], [3.64, 12.98, 22.42], [6.97, 13.26, 24.48], [5.09, 5.67, 24.97], [1.42, 11.14, 24.89], [4.88, 9.46, 24.38], [4.87, 19.95, 7.48], [6.93, 0.31, 8.18], [4.4, 17.52, 8.27], [2.44, 16.43, 7.13], [1.34, 19.87, 9.65], [1.69, 17.26, 9.43], [3.65, 0.07, 9.64], [6.37, 16.55, 9.67], [2.58, 16.47, 11.73], [5.02, 17.34, 11.71], [7.45, 20.77, 11.77], [4.97, 19.92, 11.8], [6.19, 16.44, 13.85], [3.79, 20.8, 13.89], [1.32, 17.33, 13.89], [1.36, 19.97, 13.93], [5.03, 19.97, 15.98], [0.12, 20.8, 16.02], [4.99, 17.33, 16.02], [2.52, 16.44, 16.05], [1.32, 19.9, 18.1], [1.32, 17.33, 18.14], [3.79, 20.8, 18.14], [6.23, 16.5, 18.18], [2.59, 16.5, 20.2], [4.96, 17.44, 20.17], [0.22, 20.76, 20.35], [5.04, 19.97, 20.33], [6.24, 16.39, 22.11], [3.99, 20.7, 22.58], [1.34, 17.33, 22.33], [1.49, 19.96, 22.6], [5.4, 19.49, 24.41], [2.35, 13.51, 24.72], [5.38, 16.57, 24.57], [2.59, 16.34, 24.46], [0.98, 17.75, 37.67], [2.8, 15.15, 37.42], [0.96, 15.16, 34.86], [2.82, 17.77, 35.13], [0.98, 17.76, 32.29], [2.8, 15.16, 32.29], [0.87, 15.37, 29.5], [3.09, 17.44, 29.8], [0.41, 17.98, 26.42], [3.16, 14.82, 26.92], [0.95, 12.55, 37.67], [2.77, 9.94, 37.42], [0.93, 9.96, 34.86], [2.79, 12.57, 35.13], [0.95, 12.56, 32.29], [2.77, 9.96, 32.29], [0.92, 9.26, 29.82], [2.46, 12.28, 29.71], [0.76, 12.93, 27.38], [1.96, 10.04, 27.15], [0.92, 7.35, 37.67], [2.74, 4.74, 37.42], [0.9, 4.76, 34.86], [2.76, 7.37, 35.13], [0.92, 7.36, 32.29], [2.74, 4.76, 32.29], [0.97, 5.03, 29.39], [3.14, 7.04, 29.82], [0.07, 7.9, 25.36], [3.55, 4.35, 26.81], [0.89, 2.15, 37.67], [2.83, 20.35, 37.42], [0.99, 20.36, 34.86], [2.73, 2.17, 35.13], [0.89, 2.16, 32.29], [2.83, 20.36, 32.29], [0.99, 19.72, 29.89], [2.37, 1.92, 29.73], [0.89, 2.5, 27.26], [2.13, 20.51, 27.14], [4.65, 17.75, 37.67], [6.47, 15.15, 37.42], [4.63, 15.16, 34.86], [6.49, 17.77, 35.13], [4.65, 17.76, 32.29], [6.47, 15.16, 32.29], [4.58, 14.58, 29.58], [6.02, 17.58, 29.45], [4.08, 18.01, 27.05], [5.85, 15.39, 26.94], [4.62, 12.55, 37.67], [6.44, 9.94, 37.42], [4.6, 9.96, 34.86], [6.46, 12.57, 35.13], [4.62, 12.56, 32.29], [6.44, 9.96, 32.29], [4.44, 10.02, 29.6], [6.63, 12.08, 29.78], [4.5, 11.99, 26.24], [6.66, 10.09, 27.47], [4.59, 7.35, 37.67], [6.41, 4.74, 37.42], [4.57, 4.76, 34.86], [6.43, 7.37, 35.13], [4.59, 7.36, 32.29], [6.41, 4.76, 32.29], [4.59, 4.11, 29.65], [5.94, 7.09, 29.37], [3.95, 7.6, 26.96], [6.05, 5.27, 27.16], [4.56, 2.15, 37.67], [6.5, 20.35, 37.42], [4.66, 20.36, 34.86], [6.4, 2.17, 35.13], [4.56, 2.16, 32.29], [6.5, 20.36, 32.29], [4.51, 20.51, 29.51], [6.67, 1.76, 29.69], [4.51, 1.4, 25.8], [6.77, 20.7, 27.5]], "relaxed_positions_A": [[2.34, 6.09, 7.48], [4.53, 7.24, 8.18], [1.87, 3.65, 8.27], [7.25, 2.57, 7.13], [6.15, 6.0, 9.65], [6.5, 3.4, 9.43], [1.24, 7.01, 9.64], [3.84, 2.68, 9.67], [0.06, 2.6, 11.73], [2.49, 3.47, 11.71], [4.92, 6.9, 11.77], [2.44, 6.05, 11.8], [3.66, 2.57, 13.85], [1.26, 6.93, 13.89], [6.14, 3.47, 13.89], [6.17, 6.1, 13.93], [2.5, 6.1, 15.98], [4.93, 6.93, 16.02], [2.47, 3.47, 16.02], [7.33, 2.57, 16.05], [6.13, 6.04, 18.1], [6.14, 3.47, 18.14], [1.26, 6.93, 18.14], [3.71, 2.63, 18.18], [0.04, 2.61, 20.19], [2.46, 3.46, 20.29], [4.93, 6.96, 20.27], [2.46, 6.05, 20.32], [3.59, 2.5, 22.45], [1.25, 7.09, 22.35], [6.01, 3.51, 22.23], [6.18, 6.13, 22.46], [2.58, 6.15, 24.34], [0.41, -0.12, 25.09], [2.34, 3.54, 24.63], [7.2, 2.45, 24.27], [7.28, 13.02, 7.48], [2.12, 14.18, 8.18], [6.81, 10.58, 8.27], [4.84, 9.5, 7.13], [3.75, 12.93, 9.65], [4.09, 10.33, 9.43], [6.18, 13.94, 9.64], [1.43, 9.62, 9.67], [4.99, 9.53, 11.73], [0.09, 10.41, 11.71], [2.52, 13.83, 11.77], [7.38, 12.98, 11.8], [1.26, 9.5, 13.85], [6.2, 13.87, 13.89], [3.73, 10.4, 13.89], [3.77, 13.03, 13.93], [0.1, 13.03, 15.98], [2.53, 13.87, 16.02], [0.06, 10.4, 16.02], [4.93, 9.5, 16.05], [3.72, 12.97, 18.1], [3.73, 10.4, 18.14], [6.2, 13.87, 18.14], [1.3, 9.56, 18.18], [4.99, 9.57, 20.19], [7.42, 10.38, 20.29], [2.5, 13.88, 20.25], [7.38, 12.93, 20.27], [1.18, 9.67, 22.53], [6.07, 13.89, 22.2], [3.73, 10.35, 22.34], [3.64, 13.02, 22.44], [6.86, 13.39, 24.6], [5.19, 5.83, 24.96], [1.55, 11.03, 24.89], [4.97, 9.58, 24.48], [4.87, 19.95, 7.48], [6.93, 0.31, 8.18], [4.4, 17.52, 8.27], [2.44, 16.43, 7.13], [1.34, 19.87, 9.65], [1.69, 17.26, 9.43], [3.65, 0.07, 9.64], [6.37, 16.55, 9.67], [2.58, 16.47, 11.73], [5.02, 17.34, 11.71], [7.45, 20.77, 11.77], [4.97, 19.92, 11.8], [6.19, 16.44, 13.85], [3.79, 20.8, 13.89], [1.32, 17.33, 13.89], [1.36, 19.97, 13.93], [5.03, 19.97, 15.98], [0.12, 20.8, 16.02], [4.99, 17.33, 16.02], [2.52, 16.44, 16.05], [1.32, 19.9, 18.1], [1.32, 17.33, 18.14], [3.79, 20.8, 18.14], [6.23, 16.5, 18.18], [2.6, 16.51, 20.19], [4.97, 17.44, 20.19], [0.23, 20.76, 20.37], [5.04, 19.97, 20.33], [6.28, 16.44, 22.13], [4.01, 20.73, 22.59], [1.4, 17.34, 22.37], [1.52, 19.96, 22.57], [5.44, 19.56, 24.46], [2.3, 13.46, 24.75], [5.54, 16.54, 24.64], [2.67, 16.38, 24.49], [0.81, 17.59, 37.57], [2.64, 14.99, 37.33], [0.8, 15.01, 34.77], [2.65, 17.61, 35.03], [0.81, 17.61, 32.19], [2.63, 15.01, 32.19], [0.75, 15.23, 29.53], [2.87, 17.5, 29.62], [0.68, 17.69, 26.78], [3.0, 14.88, 26.93], [0.78, 12.39, 37.57], [2.61, 9.79, 37.33], [0.77, 9.81, 34.77], [2.62, 12.41, 35.03], [0.78, 12.41, 32.19], [2.6, 9.81, 32.19], [0.77, 9.3, 29.67], [2.45, 12.35, 29.72], [0.83, 12.68, 27.26], [1.92, 9.8, 27.04], [0.75, 7.19, 37.57], [2.58, 4.59, 37.33], [0.74, 4.61, 34.77], [2.59, 7.21, 35.03], [0.75, 7.21, 32.19], [2.57, 4.61, 32.19], [0.79, 4.86, 29.43], [2.9, 7.06, 29.68], [0.16, 7.85, 25.36], [3.35, 4.44, 26.87], [0.72, 1.99, 37.57], [2.67, 20.19, 37.33], [0.83, 20.21, 34.77], [2.56, 2.01, 35.03], [0.72, 2.0, 32.19], [2.66, 20.21, 32.19], [0.84, 19.83, 29.75], [2.34, 1.94, 29.7], [0.86, 2.3, 27.17], [2.2, 20.39, 27.03], [4.48, 17.59, 37.57], [6.31, 14.99, 37.33], [4.47, 15.01, 34.77], [6.32, 17.61, 35.03], [4.48, 17.61, 32.19], [6.3, 15.01, 32.19], [4.44, 14.68, 29.49], [6.01, 17.58, 29.52], [4.3, 17.98, 27.0], [5.89, 15.22, 26.93], [4.45, 12.39, 37.57], [6.28, 9.79, 37.33], [4.44, 9.81, 34.77], [6.29, 12.41, 35.03], [4.45, 12.41, 32.19], [6.27, 9.81, 32.19], [4.32, 9.97, 29.56], [6.43, 12.16, 29.63], [4.45, 12.13, 26.37], [6.51, 10.0, 27.38], [4.42, 7.19, 37.57], [6.25, 4.59, 37.33], [4.41, 4.61, 34.77], [6.26, 7.21, 35.03], [4.42, 7.21, 32.19], [6.24, 4.61, 32.19], [4.47, 4.19, 29.55], [5.83, 7.05, 29.4], [3.99, 7.58, 26.92], [6.03, 5.19, 27.12], [4.39, 1.99, 37.57], [6.34, 20.19, 37.33], [4.5, 20.21, 34.77], [6.23, 2.01, 35.03], [4.39, 2.0, 32.19], [6.33, 20.21, 32.19], [4.45, 20.46, 29.46], [6.51, 1.84, 29.61], [4.45, 1.43, 25.87], [6.67, 20.49, 27.31]], "largest_force_eV_per_A": 0.074}, "notes_on_the_results": {"warnings": ["The joined cell has rearranged, moving an atom of Al in CuAlTe₂ by 1.7 Å and an atom of Nd in NdZn by 1.9 Å, and another search could end elsewhere.", "The crystals have begun to react or mix, and the values include that. These atoms have lost at least half of their shortest bonds to their own crystal, and are bonded to the other: 1 Te of CuAlTe₂ (from Al to Nd), 1 Nd of NdZn (from Zn to Cu) and 1 Nd of NdZn (from Zn to Te).", "In the joined cell, through much of the slab of NdZn, some distances between neighbours have changed by about 0.4 Å beyond any strain, so it may no longer have the structure that is named."]}, "run_times": ["structure search with the learned potential PET-MAD and D3 (188 atoms): 387 s on 16 vCPUs (AMD EPYC).", "r²SCAN+rVV10 potentials and edges of a bulk crystal in our DFT code (8 atoms): 8 s on 16 vCPUs (AMD EPYC).", "HSE06 band edges of a bulk crystal in our DFT code (8 atoms): 17 s on 16 vCPUs (AMD EPYC).", "r²SCAN+rVV10 relaxation of a slab in our DFT code, 2 runs (108 to 188 atoms): 168 to 2,697 s each on 16 vCPUs (AMD EPYC, Intel Xeon).", "r²SCAN+rVV10 single point of a slab in our DFT code (188 atoms): 354 s on 60 vCPUs (AMD EPYC).", "r²SCAN+rVV10 single point of a slab in our DFT code, 2 runs (80 to 108 atoms): 150 to 238 s each on 16 vCPUs (Intel Xeon).", "r²SCAN+rVV10 relaxation of a slab in our DFT code (80 atoms): 562 s on 16 vCPUs (Intel Xeon)."]}